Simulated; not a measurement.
{"series": "Diffusion of Cl in place of Ni, with one Ni vacancy, along grain boundaries of NiSi2 (fluorite)", "what_changes": "the boundary", "about": "These values are gathered from the members' own records, and the series may have further members that aren't given here. A pair of members is compared in the methods that have both. The methods disagree on it if two put it in opposite orders, each by more than any stated margin, and it's otherwise too close to tell if one is within that margin. Signs are counted likewise. A percentage is null where the mean size is within the margin. Agreement between methods doesn't show that they're right.", "quantities": [{"quantity": "migration barrier in the easiest direction, in eV", "methods_and_checks": ["r²SCAN forms and saddles in the DFT code, from a learned potential's search, with the other methods as single points on those structures, scaled to their own lattices. They're at 0 K, with one defect in a small periodic cell. Each migration barrier counts from the lowest state in its own cell, so a boundary that binds the mover can have a higher one than the crystal and still carry more. A migration barrier leaves out the cost of forming the defect. Antisites weren't sought beside a guest, while one of the host's own defects stands for any small group that was found with that atom less or more. Too few measurements could be compared to pass or fail our migration barriers in conducting compounds. The mean error of r²SCAN was 1.56 eV for 3 loosely measured activation energies of guests in films of TiN (205% of their size, with all of ours too high). Such measurements disagree widely, and a film may have open gaps between its grains. "], "members": [{"member": "Σ11 (113)[1-10] symmetric tilt boundary", "note": "At the boundary its lowest form is Si on Ni, Si on Ni and an empty site of Si, which in r²SCAN is 1.37 eV under the lowest listed one with no antisite. In the perfect crystal its lowest form is Si on Ni, Si on Ni and an empty site of Si. For Cl in place of Ni, with one Ni vacancy, at the boundary: its lowest form has an atom on another element's site, and might come apart. Such forms weren't sought systematically, so other cells may have one that was missed. In r²SCAN, at the relaxations' settings, it lies 0.83 eV under the lowest relaxed form with none, from which its barriers would be that much lower. For Cl in place of Ni, with one Ni vacancy, at the boundary: its route along [1-10] passes a form with an atom on another element's site, and such routes weren't sought systematically. At the boundary a lone Ni vacancy's lowest form has antisites in r²SCAN. Those weren't sought systematically beside the guest, so the pair may be only metastable, and its values don't compare with that vacancy's. In the perfect crystal a lone Ni vacancy's lowest route passes through antisites in r²SCAN. Those weren't sought systematically beside the guest, so the guest's barrier may be too high, and its values don't compare with that vacancy's.", "r²SCAN": 2.3, "PBEsol": 2.15, "RPBE": 1.95}, {"member": "Σ5 (310)[001] symmetric tilt boundary", "note": "In the perfect crystal its lowest form is Si on Ni, Si on Ni and an empty site of Si. For Cl in place of Ni, with one Ni vacancy, at the boundary: in this narrow cell it can travel through its periodic image, by a closed row of displaced atoms or by leaving a part of itself behind, which is no lone defect's route. Such forms, and the hops whose proposed paths do so, were set aside. For Cl in place of Ni, with one Ni vacancy, at the boundary: its route along [1-30] passes a form with an atom on another element's site, and such routes weren't sought systematically. At the boundary a lone Ni vacancy's lowest route passes through antisites in r²SCAN. Those weren't sought systematically beside the guest, so the guest's barrier may be too high, and its values don't compare with that vacancy's. In the perfect crystal a lone Ni vacancy's lowest route passes through antisites in r²SCAN. Those weren't sought systematically beside the guest, so the guest's barrier may be too high, and its values don't compare with that vacancy's.", "r²SCAN": 2.92, "PBEsol": 2.73, "RPBE": 2.44}, {"member": "Σ5 (210)[001] symmetric tilt boundary", "note": "In the perfect crystal its lowest form is Si on Ni, Si on Ni and an empty site of Si. At the boundary a lone Ni vacancy's lowest route passes through antisites in r²SCAN. Those weren't sought systematically beside the guest, so the guest's barrier may be too high, and its values don't compare with that vacancy's. In the perfect crystal a lone Ni vacancy's lowest route passes through antisites in r²SCAN. Those weren't sought systematically beside the guest, so the guest's barrier may be too high, and its values don't compare with that vacancy's.", "r²SCAN": 2.78, "PBEsol": 2.41, "RPBE": 2.37}], "agreement": {"margin": 0.05, "all methods": {"on_each_member's_sign": {"agree": 3, "disagree": 0}, "on_each_pair's_order": {"agree": 3, "disagree": 0}}, "PBEsol against r²SCAN": {"on_each_member's_sign": {"agree": 3, "disagree": 0}, "on_each_pair's_order": {"agree": 3, "disagree": 0}, "mean_difference": -0.237, "mean_absolute_difference_as_percent_of_the_mean_size": 8.9, "mean_absolute_difference_in_changes_between_members_as_percent_of_their_mean_size": 35.5}, "RPBE against r²SCAN": {"on_each_member's_sign": {"agree": 3, "disagree": 0}, "on_each_pair's_order": {"agree": 3, "disagree": 0}, "mean_difference": -0.413, "mean_absolute_difference_as_percent_of_the_mean_size": 15.5, "mean_absolute_difference_in_changes_between_members_as_percent_of_their_mean_size": 21.0}}}, {"quantity": "segregation energy of the lowest state, in eV (negative where it's bound)", "methods_and_checks": ["r²SCAN forms and saddles in the DFT code, from a learned potential's search, with the other methods as single points on those structures, scaled to their own lattices. They're at 0 K, with one defect in a small periodic cell. Each migration barrier counts from the lowest state in its own cell, so a boundary that binds the mover can have a higher one than the crystal and still carry more. A migration barrier leaves out the cost of forming the defect. Antisites weren't sought beside a guest, while one of the host's own defects stands for any small group that was found with that atom less or more. Too few measurements could be compared to pass or fail our migration barriers in conducting compounds. The mean error of r²SCAN was 1.56 eV for 3 loosely measured activation energies of guests in films of TiN (205% of their size, with all of ours too high). Such measurements disagree widely, and a film may have open gaps between its grains. "], "members": [{"member": "Σ11 (113)[1-10] symmetric tilt boundary", "note": "At the boundary its lowest form is Si on Ni, Si on Ni and an empty site of Si, which in r²SCAN is 1.37 eV under the lowest listed one with no antisite. In the perfect crystal its lowest form is Si on Ni, Si on Ni and an empty site of Si. For Cl in place of Ni, with one Ni vacancy, at the boundary: its lowest form has an atom on another element's site, and might come apart. Such forms weren't sought systematically, so other cells may have one that was missed. In r²SCAN, at the relaxations' settings, it lies 0.83 eV under the lowest relaxed form with none, from which its barriers would be that much lower. For Cl in place of Ni, with one Ni vacancy, at the boundary: its route along [1-10] passes a form with an atom on another element's site, and such routes weren't sought systematically. For Cl in place of Ni, with one Ni vacancy, in the perfect crystal: its lowest form has an atom on another element's site, and might come apart. Such forms weren't sought systematically, so other cells may have one that was missed. For Cl in place of Ni, with one Ni vacancy, in the perfect crystal: its route in any direction passes a form with an atom on another element's site, and such routes weren't sought systematically. At the boundary a lone Ni vacancy's lowest form has antisites in r²SCAN. Those weren't sought systematically beside the guest, so the pair may be only metastable, and its values don't compare with that vacancy's. In the perfect crystal a lone Ni vacancy's lowest route passes through antisites in r²SCAN. Those weren't sought systematically beside the guest, so the guest's barrier may be too high, and its values don't compare with that vacancy's.", "r²SCAN": -2.58, "PBEsol": -2.51, "RPBE": -2.29}, {"member": "Σ5 (310)[001] symmetric tilt boundary", "note": "In the perfect crystal its lowest form is Si on Ni, Si on Ni and an empty site of Si. For Cl in place of Ni, with one Ni vacancy, at the boundary: in this narrow cell it can travel through its periodic image, by a closed row of displaced atoms or by leaving a part of itself behind, which is no lone defect's route. Such forms, and the hops whose proposed paths do so, were set aside. For Cl in place of Ni, with one Ni vacancy, at the boundary: its route along [1-30] passes a form with an atom on another element's site, and such routes weren't sought systematically. For Cl in place of Ni, with one Ni vacancy, in the perfect crystal: its lowest form has an atom on another element's site, and might come apart. Such forms weren't sought systematically, so other cells may have one that was missed. For Cl in place of Ni, with one Ni vacancy, in the perfect crystal: its route in any direction passes a form with an atom on another element's site, and such routes weren't sought systematically. At the boundary a lone Ni vacancy's lowest route passes through antisites in r²SCAN. Those weren't sought systematically beside the guest, so the guest's barrier may be too high, and its values don't compare with that vacancy's. In the perfect crystal a lone Ni vacancy's lowest route passes through antisites in r²SCAN. Those weren't sought systematically beside the guest, so the guest's barrier may be too high, and its values don't compare with that vacancy's.", "r²SCAN": -3.29, "PBEsol": -3.26, "RPBE": -2.74}, {"member": "Σ5 (210)[001] symmetric tilt boundary", "note": "In the perfect crystal its lowest form is Si on Ni, Si on Ni and an empty site of Si. For Cl in place of Ni, with one Ni vacancy, in the perfect crystal: its lowest form has an atom on another element's site, and might come apart. Such forms weren't sought systematically, so other cells may have one that was missed. For Cl in place of Ni, with one Ni vacancy, in the perfect crystal: its route in any direction passes a form with an atom on another element's site, and such routes weren't sought systematically. At the boundary a lone Ni vacancy's lowest route passes through antisites in r²SCAN. Those weren't sought systematically beside the guest, so the guest's barrier may be too high, and its values don't compare with that vacancy's. In the perfect crystal a lone Ni vacancy's lowest route passes through antisites in r²SCAN. Those weren't sought systematically beside the guest, so the guest's barrier may be too high, and its values don't compare with that vacancy's.", "r²SCAN": -2.8, "PBEsol": -2.66, "RPBE": -2.35}], "agreement": {"margin": 0.05, "all methods": {"on_each_member's_sign": {"agree": 3, "disagree": 0}, "on_each_pair's_order": {"agree": 3, "disagree": 0}}, "PBEsol against r²SCAN": {"on_each_member's_sign": {"agree": 3, "disagree": 0}, "on_each_pair's_order": {"agree": 3, "disagree": 0}, "mean_difference": 0.08, "mean_absolute_difference_as_percent_of_the_mean_size": 2.8, "mean_absolute_difference_in_changes_between_members_as_percent_of_their_mean_size": 15.5}, "RPBE against r²SCAN": {"on_each_member's_sign": {"agree": 3, "disagree": 0}, "on_each_pair's_order": {"agree": 3, "disagree": 0}, "mean_difference": 0.43, "mean_absolute_difference_as_percent_of_the_mean_size": 14.9, "mean_absolute_difference_in_changes_between_members_as_percent_of_their_mean_size": 36.6}}}, {"quantity": "migration barrier in the easiest direction less the perfect crystal's, in eV", "methods_and_checks": ["r²SCAN forms and saddles in the DFT code, from a learned potential's search, with the other methods as single points on those structures, scaled to their own lattices. They're at 0 K, with one defect in a small periodic cell. Each migration barrier counts from the lowest state in its own cell, so a boundary that binds the mover can have a higher one than the crystal and still carry more. A migration barrier leaves out the cost of forming the defect. Antisites weren't sought beside a guest, while one of the host's own defects stands for any small group that was found with that atom less or more. Too few measurements could be compared to pass or fail our migration barriers in conducting compounds. The mean error of r²SCAN was 1.56 eV for 3 loosely measured activation energies of guests in films of TiN (205% of their size, with all of ours too high). Such measurements disagree widely, and a film may have open gaps between its grains. "], "members": [{"member": "Σ11 (113)[1-10] symmetric tilt boundary", "note": "At the boundary its lowest form is Si on Ni, Si on Ni and an empty site of Si, which in r²SCAN is 1.37 eV under the lowest listed one with no antisite. In the perfect crystal its lowest form is Si on Ni, Si on Ni and an empty site of Si. For Cl in place of Ni, with one Ni vacancy, at the boundary: its lowest form has an atom on another element's site, and might come apart. Such forms weren't sought systematically, so other cells may have one that was missed. In r²SCAN, at the relaxations' settings, it lies 0.83 eV under the lowest relaxed form with none, from which its barriers would be that much lower. For Cl in place of Ni, with one Ni vacancy, at the boundary: its route along [1-10] passes a form with an atom on another element's site, and such routes weren't sought systematically. For Cl in place of Ni, with one Ni vacancy, in the perfect crystal: its lowest form has an atom on another element's site, and might come apart. Such forms weren't sought systematically, so other cells may have one that was missed. For Cl in place of Ni, with one Ni vacancy, in the perfect crystal: its route in any direction passes a form with an atom on another element's site, and such routes weren't sought systematically. At the boundary a lone Ni vacancy's lowest form has antisites in r²SCAN. Those weren't sought systematically beside the guest, so the pair may be only metastable, and its values don't compare with that vacancy's. In the perfect crystal a lone Ni vacancy's lowest route passes through antisites in r²SCAN. Those weren't sought systematically beside the guest, so the guest's barrier may be too high, and its values don't compare with that vacancy's.", "r²SCAN": 0.18, "PBEsol": 0.41, "RPBE": 0.22}, {"member": "Σ5 (310)[001] symmetric tilt boundary", "note": "In the perfect crystal its lowest form is Si on Ni, Si on Ni and an empty site of Si. For Cl in place of Ni, with one Ni vacancy, at the boundary: in this narrow cell it can travel through its periodic image, by a closed row of displaced atoms or by leaving a part of itself behind, which is no lone defect's route. Such forms, and the hops whose proposed paths do so, were set aside. For Cl in place of Ni, with one Ni vacancy, at the boundary: its route along [1-30] passes a form with an atom on another element's site, and such routes weren't sought systematically. For Cl in place of Ni, with one Ni vacancy, in the perfect crystal: its lowest form has an atom on another element's site, and might come apart. Such forms weren't sought systematically, so other cells may have one that was missed. For Cl in place of Ni, with one Ni vacancy, in the perfect crystal: its route in any direction passes a form with an atom on another element's site, and such routes weren't sought systematically. At the boundary a lone Ni vacancy's lowest route passes through antisites in r²SCAN. Those weren't sought systematically beside the guest, so the guest's barrier may be too high, and its values don't compare with that vacancy's. In the perfect crystal a lone Ni vacancy's lowest route passes through antisites in r²SCAN. Those weren't sought systematically beside the guest, so the guest's barrier may be too high, and its values don't compare with that vacancy's.", "r²SCAN": 0.8, "PBEsol": 0.99, "RPBE": 0.71}, {"member": "Σ5 (210)[001] symmetric tilt boundary", "note": "In the perfect crystal its lowest form is Si on Ni, Si on Ni and an empty site of Si. For Cl in place of Ni, with one Ni vacancy, in the perfect crystal: its lowest form has an atom on another element's site, and might come apart. Such forms weren't sought systematically, so other cells may have one that was missed. For Cl in place of Ni, with one Ni vacancy, in the perfect crystal: its route in any direction passes a form with an atom on another element's site, and such routes weren't sought systematically. At the boundary a lone Ni vacancy's lowest route passes through antisites in r²SCAN. Those weren't sought systematically beside the guest, so the guest's barrier may be too high, and its values don't compare with that vacancy's. In the perfect crystal a lone Ni vacancy's lowest route passes through antisites in r²SCAN. Those weren't sought systematically beside the guest, so the guest's barrier may be too high, and its values don't compare with that vacancy's.", "r²SCAN": 0.66, "PBEsol": 0.67, "RPBE": 0.64}], "agreement": {"margin": 0.05, "all methods": {"on_each_member's_sign": {"agree": 3, "disagree": 0}, "on_each_pair's_order": {"agree": 3, "disagree": 0}}, "PBEsol against r²SCAN": {"on_each_member's_sign": {"agree": 3, "disagree": 0}, "on_each_pair's_order": {"agree": 3, "disagree": 0}, "mean_difference": 0.143, "mean_absolute_difference_as_percent_of_the_mean_size": 26.2, "mean_absolute_difference_in_changes_between_members_as_percent_of_their_mean_size": 35.5}, "RPBE against r²SCAN": {"on_each_member's_sign": {"agree": 3, "disagree": 0}, "on_each_pair's_order": {"agree": 3, "disagree": 0}, "mean_difference": -0.0233, "mean_absolute_difference_as_percent_of_the_mean_size": 9.1, "mean_absolute_difference_in_changes_between_members_as_percent_of_their_mean_size": 21.0}}}, {"quantity": "activation energy of that mover's dilute flux in the easiest direction less the perfect crystal's, in eV (with the segregation energy counted)", "methods_and_checks": ["r²SCAN forms and saddles in the DFT code, from a learned potential's search, with the other methods as single points on those structures, scaled to their own lattices. They're at 0 K, with one defect in a small periodic cell. Each migration barrier counts from the lowest state in its own cell, so a boundary that binds the mover can have a higher one than the crystal and still carry more. A migration barrier leaves out the cost of forming the defect. Antisites weren't sought beside a guest, while one of the host's own defects stands for any small group that was found with that atom less or more. Too few measurements could be compared to pass or fail our migration barriers in conducting compounds. The mean error of r²SCAN was 1.56 eV for 3 loosely measured activation energies of guests in films of TiN (205% of their size, with all of ours too high). Such measurements disagree widely, and a film may have open gaps between its grains. "], "members": [{"member": "Σ11 (113)[1-10] symmetric tilt boundary", "note": "At the boundary its lowest form is Si on Ni, Si on Ni and an empty site of Si, which in r²SCAN is 1.37 eV under the lowest listed one with no antisite. In the perfect crystal its lowest form is Si on Ni, Si on Ni and an empty site of Si. For Cl in place of Ni, with one Ni vacancy, at the boundary: its lowest form has an atom on another element's site, and might come apart. Such forms weren't sought systematically, so other cells may have one that was missed. In r²SCAN, at the relaxations' settings, it lies 0.83 eV under the lowest relaxed form with none, from which its barriers would be that much lower. For Cl in place of Ni, with one Ni vacancy, at the boundary: its route along [1-10] passes a form with an atom on another element's site, and such routes weren't sought systematically. For Cl in place of Ni, with one Ni vacancy, in the perfect crystal: its lowest form has an atom on another element's site, and might come apart. Such forms weren't sought systematically, so other cells may have one that was missed. For Cl in place of Ni, with one Ni vacancy, in the perfect crystal: its route in any direction passes a form with an atom on another element's site, and such routes weren't sought systematically. At the boundary a lone Ni vacancy's lowest form has antisites in r²SCAN. Those weren't sought systematically beside the guest, so the pair may be only metastable, and its values don't compare with that vacancy's. In the perfect crystal a lone Ni vacancy's lowest route passes through antisites in r²SCAN. Those weren't sought systematically beside the guest, so the guest's barrier may be too high, and its values don't compare with that vacancy's.", "r²SCAN": -2.41, "PBEsol": -2.1, "RPBE": -2.07}, {"member": "Σ5 (310)[001] symmetric tilt boundary", "note": "In the perfect crystal its lowest form is Si on Ni, Si on Ni and an empty site of Si. For Cl in place of Ni, with one Ni vacancy, at the boundary: in this narrow cell it can travel through its periodic image, by a closed row of displaced atoms or by leaving a part of itself behind, which is no lone defect's route. Such forms, and the hops whose proposed paths do so, were set aside. For Cl in place of Ni, with one Ni vacancy, at the boundary: its route along [1-30] passes a form with an atom on another element's site, and such routes weren't sought systematically. For Cl in place of Ni, with one Ni vacancy, in the perfect crystal: its lowest form has an atom on another element's site, and might come apart. Such forms weren't sought systematically, so other cells may have one that was missed. For Cl in place of Ni, with one Ni vacancy, in the perfect crystal: its route in any direction passes a form with an atom on another element's site, and such routes weren't sought systematically. At the boundary a lone Ni vacancy's lowest route passes through antisites in r²SCAN. Those weren't sought systematically beside the guest, so the guest's barrier may be too high, and its values don't compare with that vacancy's. In the perfect crystal a lone Ni vacancy's lowest route passes through antisites in r²SCAN. Those weren't sought systematically beside the guest, so the guest's barrier may be too high, and its values don't compare with that vacancy's.", "r²SCAN": -2.49, "PBEsol": -2.28, "RPBE": -2.03}, {"member": "Σ5 (210)[001] symmetric tilt boundary", "note": "In the perfect crystal its lowest form is Si on Ni, Si on Ni and an empty site of Si. For Cl in place of Ni, with one Ni vacancy, in the perfect crystal: its lowest form has an atom on another element's site, and might come apart. Such forms weren't sought systematically, so other cells may have one that was missed. For Cl in place of Ni, with one Ni vacancy, in the perfect crystal: its route in any direction passes a form with an atom on another element's site, and such routes weren't sought systematically. At the boundary a lone Ni vacancy's lowest route passes through antisites in r²SCAN. Those weren't sought systematically beside the guest, so the guest's barrier may be too high, and its values don't compare with that vacancy's. In the perfect crystal a lone Ni vacancy's lowest route passes through antisites in r²SCAN. Those weren't sought systematically beside the guest, so the guest's barrier may be too high, and its values don't compare with that vacancy's.", "r²SCAN": -2.13, "PBEsol": -1.99, "RPBE": -1.71}], "agreement": {"margin": 0.05, "all methods": {"on_each_member's_sign": {"agree": 3, "disagree": 0}, "on_each_pair's_order": {"agree": 2, "disagree": 0, "too_close_to_tell": 1}}, "PBEsol against r²SCAN": {"on_each_member's_sign": {"agree": 3, "disagree": 0}, "on_each_pair's_order": {"agree": 3, "disagree": 0}, "mean_difference": 0.22, "mean_absolute_difference_as_percent_of_the_mean_size": 9.4, "mean_absolute_difference_in_changes_between_members_as_percent_of_their_mean_size": 47.2}, "RPBE against r²SCAN": {"on_each_member's_sign": {"agree": 3, "disagree": 0}, "on_each_pair's_order": {"agree": 2, "disagree": 0, "too_close_to_tell": 1}, "mean_difference": 0.407, "mean_absolute_difference_as_percent_of_the_mean_size": 17.4, "mean_absolute_difference_in_changes_between_members_as_percent_of_their_mean_size": 33.3}}}]}